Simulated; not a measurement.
{"material": "P-3m1 SiTe₂(10-10) on P6₃mc InN(10-10)", "family": "metals on semiconductors and insulators", "design": {"substrate": "InN", "film": "SiTe2", "fit": 1}, "method": "One abrupt interface between two stoichiometric slabs in vacuum, at 0 K, with the film strained to the substrate. Indices are on the axes of each space group's standard setting. Each crystal was relaxed beforehand in r²SCAN+rVV10 in VASP. The learned potential PET-MAD ranked its faces and endings, and with D3 chose the arrangement, and but for magnetic metals and some other magnets set the film's thinning and inner displacements and each slab's far face, which DFT holds as they are. r²SCAN+rVV10 in our DFT code (PAW, 480 eV, dipole correction) relaxed up to 6 Å on each side of the interface, and the same atoms of each slab alone, for up to three pairs of endings. The values are those of the pair with the highest work of separation less the cost of its two cuts, which is the potential's less what the bare slabs gain in DFT. Band edges are those of the unstrained bulk crystals in HSE06, plus any spin–orbit shift from r²SCAN in VASP, lined up by the atoms' potentials in each slab's middle, and followed to the interface along any field there.", "check_against_measurements": {"summary": "The barriers were compared with published measurements on 249 pairs, whatever face was measured and with a pair's two barriers related by its measured gap, and were 0.45 eV off for electrons and 0.53 for holes (root mean square), with the largest misses on wide gaps. Their differences between two substrates under one metal beat predicting none, though for electrons only narrowly without the gaps of over 5 eV, but those between two metals on one substrate didn't: they were 0.44 eV off against 0.38, though 70% of those measured at 0.2 eV or more had the right sign. The works were compared with those of 62 pairs, mostly from liquid drops on ceramics or glass and then raised by 28% (the median by which the solid metals' calculated surface energies exceed their liquids' measured surface tensions), and were 0.76 J/m² too high on average, most of all on nitrides, SiC and diamond, and their differences were worse than predicting none (1.04 against 0.54 J/m²). The dipole is unchecked. Where two metals' barriers were calculated to differ by 0.65 eV or more, the measured difference was typically a third of that, so a ranking of metals is the calculation's, and may not hold in real contacts. The 25 electron barriers that were calculated at 0.6 eV or less, with 1.5 eV or more for holes, were 0.5 eV too low on average. About a fifth of the library was added after this comparison: most of its magnets, ordered alloys and semimetals, every crystal of over 24 atoms, and those with Pr, Nd or a noble gas. Eleven electron barriers with those metals, seven of them Cr's, were then 0.77 eV off, or 0.43 without Cr on BN, which was 2.2 eV too low. Three more were stopped unfinished.", "properties": {"electron barrier": {"bar": "missed, with an error in a change of substrate of 0.63 eV, against a bar of 0.40 and 1.31 for predicting no change", "least_change_taken_as_resolved": "0.65 eV"}, "hole barrier": {"bar": "missed, with an error in a change of substrate of 0.80 eV, against a bar of 0.40 and 1.71 for predicting no change", "least_change_taken_as_resolved": "0.8 eV"}}, "failed": {"a barrier's change between two metals on one substrate": "an error of 0.44 eV, against a bar of 0.40 and 0.38 for predicting no change", "work of separation": "an error in a change of 1.04 J/m², against a bar of 0.45 and 0.54 for predicting no change"}}, "known_limit": "Against measurements of liquid metals on crystals with a gap, this method's works of separation did worse than predicting no change. They are those of ideal, clean faces, and can be many times the measured ones, above all on diamond, SiC and nitrides.", "warnings": ["Nothing tests how far the two crystals would react in time, or whether this interface could be grown. Other faces, endings or oxygen contents can give very different values."], "caution": "Some of these results are doubtful; see the notes after them.", "substrate": {"formula": "InN", "space_group": "P6_3mc", "lattice_lengths_A": [3.54, 3.54, 5.723], "face": "(10-10)", "cells_in_the_ending": 1, "outer_planes_before_relaxing": "InN, InN at 1.0 Å", "on_the_relaxed_bare_face": "each element's outermost atom lies at a depth of 0.0 Å for N and 0.3 Å for In", "hse06_gap_eV": 0.68, "r2scan_rvv10_gap_without_spin_orbit_coupling_eV": 0.04, "spin_orbit_coupling_included": true, "bare_ionisation_energy_eV": 5.89, "bare_electron_affinity_eV": 5.21}, "film": {"formula": "SiTe2", "space_group": "P-3m1", "lattice_lengths_A": [3.786, 3.786, 6.783], "face": "(10-10)", "cells_in_the_ending": 1, "outer_planes_before_relaxing": "Te, Si at 1.1 Å, Te at 2.2 Å", "on_the_relaxed_bare_face": "each element's outermost atom lies at a depth of 0.0 Å for Te and 1.4 Å for Si", "note": "The lattice lengths are the unstrained crystal's, and the bare levels the strained film's.", "bare_work_function_eV": 4.39}, "fit": "3 cells of SiTe₂(10-10) on 4 of InN(10-10), with [0001] along [1-210], in 81.0 Å² and 164 atoms; the film is strained by +4.4% and +0.8% in the plane and −1.0% along its normal", "values": {"electron_barrier_eV": -1.0, "hole_barrier_eV": 1.68, "work_of_separation_J_per_m2": 1.36, "shortest_distance_across_A": 1.74, "interface_dipole_eV": 0.18}, "standard_errors": {"electron_barrier_eV": 1.0, "hole_barrier_eV": 1.0, "interface_dipole_eV": 1.0}, "definitions": {"electron_barrier_eV": "The substrate's conduction edge less the Fermi level.", "hole_barrier_eV": "The Fermi level less the substrate's valence edge.", "work_of_separation_J_per_m2": "The energy to part the interface into two relaxed slabs, with the film still strained.", "shortest_distance_across_A": "The shortest distance between an atom of the substrate and one of the film.", "interface_dipole_eV": "How far joining raises the film's levels against the substrate's, from where a common vacuum level puts them.", "standard_errors": "Rough allowances for tied endings, a field in a slab, charge in r²SCAN's bands or a semimetal's gap on the k-mesh. They aren't statistical, and leave out the method's own error."}, "search": ["the learned potential PET-MAD, with D3's dispersion, relaxed 32 placings, and has a work of separation of 1.37 J/m² for this one", "InN ends, before relaxing and in one cell of its face, in InN, InN at 1.0 Å", "SiTe₂ ends, before relaxing and in one cell of its face, in Te, Si at 1.1 Å, Te at 2.2 Å"], "other_endings": [], "bonding": "shortest distance across 1.74 Å (Si–N, the film's atom first); contacts within 1.17 times their covalent radii and 0.7 Å of both atoms' shortest: Si–N 2.5 per nm² at 1.74–1.75 Å, Te–N 2.5 per nm² at 2.16–2.17 Å, Si–In 1.2 per nm² at 2.70 Å, Te–In 2.5 per nm² at 2.75–3.00 Å", "structure": {"cell_A": [[7.081, 0.0, 0.0], [0.0, 11.446, 0.0], [0.0, 0.0, 50.4]], "symbols": "In N In N In N In N In N In N In N In N In N In N In N In N In N In N In N In N In N In N In N In N In N In N In N In N In N In N In N In N In N In N In N In N In N In N In N In N In N In N In N In N In N In N In N In N In N In N In N In N In N In N In N In N In N In N In N In N In N In N In N In N In N In N In N In N Te Si Te Te Si Te Te Si Te Te Si Te Te Si Te Te Si Te Te Si Te Te Si Te Te Si Te Te Si Te Te Si Te Te Si Te", "substrate_atoms": 128, "positions_from_the_learned_potential_A": [[1.77, 11.27, 7.14], [1.77, 3.54, 6.85], [7.08, 2.88, 7.78], [7.08, 0.72, 7.86], [3.54, 11.44, 9.97], [3.54, 3.56, 9.9], [1.77, 2.89, 10.91], [1.77, 0.71, 10.93], [1.77, 0.01, 12.97], [1.77, 3.57, 12.97], [0.0, 2.87, 13.99], [0.0, 0.7, 13.99], [3.54, 0.01, 16.04], [3.54, 3.57, 16.04], [1.77, 2.87, 17.06], [1.77, 0.7, 17.06], [1.77, 0.01, 19.1], [1.77, 3.57, 19.1], [0.0, 2.87, 20.12], [0.0, 0.7, 20.12], [3.54, 0.01, 22.17], [3.54, 3.57, 22.17], [1.77, 2.87, 23.19], [1.77, 0.7, 23.19], [1.74, 0.02, 25.2], [1.74, 3.54, 25.28], [7.06, 2.85, 26.3], [7.06, 0.68, 26.32], [3.52, 11.4, 28.14], [3.61, 3.53, 28.23], [1.82, 2.99, 29.3], [1.83, 0.84, 29.15], [1.77, 5.55, 7.14], [1.77, 9.26, 6.85], [7.08, 8.6, 7.78], [7.08, 6.45, 7.86], [3.54, 5.71, 9.97], [3.54, 9.28, 9.9], [1.77, 8.61, 10.91], [1.77, 6.44, 10.93], [1.77, 5.73, 12.97], [1.77, 9.29, 12.97], [0.0, 8.6, 13.99], [0.0, 6.43, 13.99], [3.54, 5.73, 16.04], [3.54, 9.29, 16.04], [1.77, 8.6, 17.06], [1.77, 6.43, 17.06], [1.77, 5.73, 19.1], [1.77, 9.29, 19.1], [0.0, 8.6, 20.12], [0.0, 6.43, 20.12], [3.54, 5.73, 22.17], [3.54, 9.29, 22.17], [1.77, 8.6, 23.19], [1.77, 6.43, 23.19], [1.75, 5.71, 25.2], [1.75, 9.3, 25.24], [0.04, 8.57, 26.26], [0.0, 6.4, 26.33], [3.57, 5.68, 28.12], [3.45, 9.24, 28.3], [1.79, 8.56, 29.59], [1.86, 6.36, 29.28], [5.31, 11.27, 7.14], [5.31, 3.54, 6.85], [3.54, 2.88, 7.78], [3.54, 0.72, 7.86], [7.08, 11.44, 9.97], [7.08, 3.56, 9.9], [5.31, 2.89, 10.91], [5.31, 0.71, 10.93], [5.31, 0.01, 12.97], [5.31, 3.57, 12.97], [3.54, 2.87, 13.99], [3.54, 0.7, 13.99], [7.08, 0.01, 16.04], [7.08, 3.57, 16.04], [5.31, 2.87, 17.06], [5.31, 0.7, 17.06], [5.31, 0.01, 19.1], [5.31, 3.57, 19.1], [3.54, 2.87, 20.12], [3.54, 0.7, 20.12], [7.08, 0.01, 22.17], [7.08, 3.57, 22.17], [5.31, 2.87, 23.19], [5.31, 0.7, 23.19], [5.34, 11.43, 25.2], [5.33, 3.57, 25.25], [3.56, 2.84, 26.19], [3.55, 0.68, 26.18], [0.02, 11.42, 28.34], [7.01, 3.52, 28.42], [5.23, 2.88, 29.5], [5.26, 0.58, 29.39], [5.31, 5.55, 7.14], [5.31, 9.26, 6.85], [3.54, 8.6, 7.78], [3.54, 6.45, 7.86], [7.08, 5.71, 9.97], [7.08, 9.28, 9.9], [5.31, 8.61, 10.91], [5.31, 6.44, 10.93], [5.31, 5.73, 12.97], [5.31, 9.29, 12.97], [3.54, 8.6, 13.99], [3.54, 6.43, 13.99], [7.08, 5.73, 16.04], [7.08, 9.29, 16.04], [5.31, 8.6, 17.06], [5.31, 6.43, 17.06], [5.31, 5.73, 19.1], [5.31, 9.29, 19.1], [3.54, 8.6, 20.12], [3.54, 6.43, 20.12], [7.08, 5.73, 22.17], [7.08, 9.29, 22.17], [5.31, 8.6, 23.19], [5.31, 6.43, 23.19], [5.34, 5.73, 25.2], [5.33, 9.26, 25.28], [3.51, 8.59, 26.21], [3.55, 6.43, 26.17], [0.01, 5.68, 28.34], [0.11, 9.25, 28.37], [5.32, 8.62, 29.11], [5.27, 6.4, 29.34], [4.87, 1.73, 43.55], [4.22, 3.64, 42.02], [1.98, 6.78, 41.07], [5.37, 4.25, 39.84], [3.53, 2.55, 38.81], [1.95, 4.4, 37.75], [5.23, 2.42, 36.66], [3.72, 4.37, 35.88], [2.98, 7.0, 34.06], [6.26, 5.12, 32.7], [4.87, 3.11, 32.15], [2.28, 5.31, 31.1], [4.87, 5.55, 43.55], [4.22, 7.46, 42.02], [1.98, 10.59, 41.07], [5.37, 8.06, 39.84], [3.53, 6.36, 38.81], [1.95, 8.21, 37.75], [5.23, 6.23, 36.66], [3.17, 8.9, 35.62], [2.24, 10.85, 34.22], [4.89, 9.02, 31.81], [4.8, 6.31, 31.01], [1.01, 8.36, 32.44], [4.87, 9.36, 43.55], [4.22, 11.27, 42.02], [1.98, 2.96, 41.07], [5.37, 0.43, 39.84], [3.53, 10.18, 38.81], [1.95, 0.58, 37.75], [5.23, 10.05, 36.66], [3.7, 0.55, 35.94], [2.77, 3.29, 33.69], [6.06, 1.02, 32.95], [4.82, 0.05, 30.98], [2.26, 0.49, 31.22]], "relaxed_positions_A": [[1.77, 11.27, 7.14], [1.77, 3.54, 6.85], [7.08, 2.88, 7.78], [7.08, 0.72, 7.86], [3.54, 11.44, 9.97], [3.54, 3.56, 9.9], [1.77, 2.89, 10.91], [1.77, 0.71, 10.93], [1.77, 0.01, 12.97], [1.77, 3.57, 12.97], [0.0, 2.87, 13.99], [0.0, 0.7, 13.99], [3.54, 0.01, 16.04], [3.54, 3.57, 16.04], [1.77, 2.87, 17.06], [1.77, 0.7, 17.06], [1.77, 0.01, 19.1], [1.77, 3.57, 19.1], [0.0, 2.87, 20.12], [0.0, 0.7, 20.12], [3.54, 0.01, 22.17], [3.54, 3.57, 22.17], [1.77, 2.87, 23.19], [1.77, 0.7, 23.19], [1.74, 0.01, 25.23], [1.74, 3.53, 25.26], [7.05, 2.84, 26.3], [7.06, 0.67, 26.33], [3.52, 11.4, 28.18], [3.57, 3.54, 28.23], [1.76, 2.99, 29.3], [1.82, 0.83, 29.16], [1.77, 5.55, 7.14], [1.77, 9.26, 6.85], [7.08, 8.6, 7.78], [7.08, 6.45, 7.86], [3.54, 5.71, 9.97], [3.54, 9.28, 9.9], [1.77, 8.61, 10.91], [1.77, 6.44, 10.93], [1.77, 5.73, 12.97], [1.77, 9.29, 12.97], [0.0, 8.6, 13.99], [0.0, 6.43, 13.99], [3.54, 5.73, 16.04], [3.54, 9.29, 16.04], [1.77, 8.6, 17.06], [1.77, 6.43, 17.06], [1.77, 5.73, 19.1], [1.77, 9.29, 19.1], [0.0, 8.6, 20.12], [0.0, 6.43, 20.12], [3.54, 5.73, 22.17], [3.54, 9.29, 22.17], [1.77, 8.6, 23.19], [1.77, 6.43, 23.19], [1.74, 5.7, 25.22], [1.76, 9.3, 25.23], [0.04, 8.57, 26.28], [0.0, 6.4, 26.32], [3.55, 5.68, 28.13], [3.46, 9.24, 28.32], [1.8, 8.53, 29.59], [1.85, 6.34, 29.3], [5.31, 11.27, 7.14], [5.31, 3.54, 6.85], [3.54, 2.88, 7.78], [3.54, 0.72, 7.86], [7.08, 11.44, 9.97], [7.08, 3.56, 9.9], [5.31, 2.89, 10.91], [5.31, 0.71, 10.93], [5.31, 0.01, 12.97], [5.31, 3.57, 12.97], [3.54, 2.87, 13.99], [3.54, 0.7, 13.99], [7.08, 0.01, 16.04], [7.08, 3.57, 16.04], [5.31, 2.87, 17.06], [5.31, 0.7, 17.06], [5.31, 0.01, 19.1], [5.31, 3.57, 19.1], [3.54, 2.87, 20.12], [3.54, 0.7, 20.12], [7.08, 0.01, 22.17], [7.08, 3.57, 22.17], [5.31, 2.87, 23.19], [5.31, 0.7, 23.19], [5.34, 11.43, 25.21], [5.32, 3.56, 25.23], [3.55, 2.84, 26.21], [3.56, 0.67, 26.19], [0.02, 11.42, 28.38], [6.97, 3.52, 28.38], [5.21, 2.89, 29.47], [5.25, 0.6, 29.41], [5.31, 5.55, 7.14], [5.31, 9.26, 6.85], [3.54, 8.6, 7.78], [3.54, 6.45, 7.86], [7.08, 5.71, 9.97], [7.08, 9.28, 9.9], [5.31, 8.61, 10.91], [5.31, 6.44, 10.93], [5.31, 5.73, 12.97], [5.31, 9.29, 12.97], [3.54, 8.6, 13.99], [3.54, 6.43, 13.99], [7.08, 5.73, 16.04], [7.08, 9.29, 16.04], [5.31, 8.6, 17.06], [5.31, 6.43, 17.06], [5.31, 5.73, 19.1], [5.31, 9.29, 19.1], [3.54, 8.6, 20.12], [3.54, 6.43, 20.12], [7.08, 5.73, 22.17], [7.08, 9.29, 22.17], [5.31, 8.6, 23.19], [5.31, 6.43, 23.19], [5.34, 5.72, 25.21], [5.33, 9.26, 25.27], [3.51, 8.59, 26.23], [3.54, 6.43, 26.17], [-0.01, 5.68, 28.37], [0.11, 9.24, 28.36], [5.32, 8.61, 29.16], [5.25, 6.39, 29.36], [4.92, 1.82, 43.56], [4.26, 3.73, 42.03], [2.02, 6.87, 41.08], [5.41, 4.34, 39.85], [3.58, 2.64, 38.82], [2.0, 4.49, 37.76], [5.27, 2.51, 36.67], [3.76, 4.43, 35.88], [3.02, 7.04, 34.04], [6.24, 5.21, 32.74], [4.83, 3.25, 32.12], [2.26, 5.23, 31.11], [4.92, 5.64, 43.56], [4.26, 7.55, 42.03], [2.02, 10.69, 41.08], [5.41, 8.16, 39.85], [3.58, 6.45, 38.82], [2.0, 8.31, 37.76], [5.27, 6.32, 36.67], [3.25, 8.94, 35.62], [2.24, 10.86, 34.22], [5.09, 9.22, 31.83], [4.7, 6.33, 31.02], [1.06, 8.39, 32.5], [4.92, 9.46, 43.56], [4.26, 11.37, 42.03], [2.02, 3.05, 41.08], [5.41, 0.52, 39.85], [3.58, 10.27, 38.82], [2.0, 0.68, 37.76], [5.27, 10.14, 36.67], [3.74, 0.63, 35.91], [2.73, 3.3, 33.76], [6.07, 1.21, 32.96], [4.82, 0.15, 31.04], [2.26, 0.56, 31.27]], "largest_force_eV_per_A": 0.04}, "notes_on_the_results": {"warnings": ["r²SCAN all but closes InN's gap, so its edges are less sure.", "The Fermi level has reached r²SCAN's own conduction band, whose carriers hold it back, so the barriers are less sure. The edges are read just behind the relaxed atoms.", "A negative barrier's size isn't reliable, since the edges were corrected after the charge had settled, and the k-mesh misses the band's extremum. It means that there is little or no barrier, and that the other is about the gap.", "The joined cell has rearranged, moving an atom of Si in SiTe₂ by 2.3 Å, and another search could end elsewhere.", "The crystals have begun to react or mix, and the values include that. These atoms have lost at least half of their shortest bonds to their own crystal, and are bonded to the other: 1 Te of SiTe₂ (from Si to In) and 1 Te of SiTe₂ (from Si to N).", "Alone, the slab of SiTe₂ has rearranged, moving an atom of Te by 2.1 Å. Its bare levels are that slab's, and the work is measured against it.", "In the joined cell, through much of the slab of SiTe₂, some distances between neighbours have changed by about 0.5 Å beyond any strain, so it may no longer have the structure that is named."]}, "run_times": ["structure search with the learned potential PET-MAD and D3 (164 atoms): 419 s on 16 vCPUs (AMD EPYC).", "r²SCAN+rVV10 potentials and edges of a bulk crystal in our DFT code (4 atoms): 4 s on 16 vCPUs (AMD EPYC).", "HSE06 band edges of a bulk crystal in our DFT code (4 atoms): 6 s on 16 vCPUs (AMD EPYC).", "r²SCAN+rVV10 relaxation of a slab in our DFT code, 3 runs (36 to 164 atoms): 54 to 377 s each on 16 vCPUs (AMD EPYC).", "r²SCAN+rVV10 single point of a slab in our DFT code (164 atoms): 411 s on 60 vCPUs (Intel Xeon).", "r²SCAN+rVV10 single point of a slab in our DFT code, 2 runs (36 to 128 atoms): 43 to 217 s each on 16 vCPUs (AMD EPYC)."]}